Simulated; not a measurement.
{"title": "Br dissolved in β-Ta, between its sites and at its vacancies", "series": ["Br in elemental metals, at vacancies", "Br in elemental metals, between the sites", "Light impurities in β-Ta, at vacancies", "Light impurities in β-Ta, between the sites"], "method": "Plane-wave PAW DFT in VASP 6.6.1, in a neutral periodic cell of the ideal crystal, of fixed size, with no spin–orbit coupling. The supercells have no spin, though PBEsol tested the guest's main structures for a moment. The learned potentials PET-OMat-S 1.0 and PET-MAD-S 1.6 proposed structures and shaped the optimiser's steps, and give none of the values. r²SCAN relaxed them with quicker settings: a coarse 2×2×2 k-mesh, a smearing of 0.2 eV, a cutoff of 400 eV, and softer PAW datasets, some with fewer semicore shells. Those also gave the guest's force constants, by central differences with the host held still. Its final energies are single points at 500 eV, with the recommended or harder datasets, on a 4×4×4 mesh in the coarse mesh's density (Harris's energy), extrapolated from a smearing of 0.1 eV to none. For those each structure was given any symmetry that it had within 0.1 Å, and stretched to those datasets' lattice, which was relaxed at 800 eV. r²SCAN+rVV10, PBEsol and RPBE gave single points at those structures on the coarse mesh, stretched to each one's own lattice (for r²SCAN+rVV10 only to first order, by the pressure), and take r²SCAN's correction for the mesh and its force constants. Each relaxed its own gases and elements.", "search": "Each potential relaxed the guest from starts all over the crystal and within 2.8 Å of each vacancy, and shook the lowest forms. r²SCAN screened the unlike low ones by single points, and relaxed the likeliest. A lower form can be missed, and the guest meets no other defect or guest. Twenty random cases were searched again, harder and from another seed but with the same potentials. They gave no lower interstitial, and one trap that was 0.04 eV lower. ", "definitions": "A solution energy is that of putting one guest atom in the crystal, in the lowest form found, and is positive where that costs energy. It's static unless it has the zero-point energies, of the guest and the gas alone. At a vacancy the guest may take the empty site or lie beside it, and the removed atom joins the host. A binding energy is that gained when an interstitial guest meets a vacancy that is already there. A solubility is the guests per host atom in equilibrium with 1 bar of each named gas, for an ideal gas and guests that don't meet. Above about −2 it only says how far the guest's activity must fall for the solution to be dilute, and any compound that the guest forms with the host would cap it. Values at a temperature count the guest's own harmonic vibrations and its equivalent places, but not the host's vibrations, expansion, melting or changes of phase, which can be worth a decade or two. A relaxation volume is the defect's swelling of the crystal at a fixed shape: the rise in the cell's pressure times its volume, over the bulk modulus for an even scaling of the perfect crystal. A free crystal's can differ much where the crystal is anisotropic or its atoms shift under pressure, and a small one even in sign. The strain energy is roughly what the even swelling would release, and hasn't been taken off.", "known_errors": "We found no sound measurement for this sort of guest and host, so these values are unchecked. In tests, a still finer mesh moved solution and binding energies by up to 0.07 eV (6%) in eight cases, harder datasets at 600 eV by up to 0.04 eV (1%) in six, and a self-consistent density moved five solution energies by up to 0.03 eV (1%). Seventeen metals' vacancies were within 3% of a second program's. The fine mesh's own correction can be 0.6 eV (20 to 60%), so the other methods, which borrow it, aren't wholly independent. The cell's size wasn't tested. Relaxation volumes come from the coarse mesh, and were up to 12% off for five interstitials, and probably about 20% for copper's vacancy, though one doubtful test gave 50%.", "host": {"name": "β-Ta", "structure": "σ type (the β phase)", "space_group": "P4_2/mnm (136)", "r²SCAN lattice constants, Å": [10.221, 10.221, 5.308], "r²SCAN bulk modulus, under a uniform stretch with no relaxation, GPa": 206, "supercell": "120 sites, about 14 Å or more from their images"}, "forms": {"as an interstitial": {"solution energy, eV": {"from Br₂ gas": {"static": {"r²SCAN": 3.37, "r²SCAN+rVV10": 3.19, "PBEsol": 3.03, "RPBE": 3.77}, "with zero-point energies": {"r²SCAN": 3.4, "r²SCAN+rVV10": 3.22, "PBEsol": 3.07, "RPBE": 3.8}}, "from HBr, leaving H₂": {"static": {"r²SCAN": 3.91, "r²SCAN+rVV10": 3.72, "PBEsol": 3.56, "RPBE": 4.24}, "with zero-point energies": {"r²SCAN": 3.92, "r²SCAN+rVV10": 3.74, "PBEsol": 3.58, "RPBE": 4.26}}}, "agreement": "r²SCAN, r²SCAN+rVV10, PBEsol and RPBE put the static solution energy from Br₂ gas from 3.03 to 3.77 eV, a spread of 22% of r²SCAN's value.", "log₁₀ of the solubility in this form": {"under Br₂": {"100 °C": {"r²SCAN": -51.4, "r²SCAN+rVV10": -49.1, "PBEsol": -47.0, "RPBE": -56.8}, "400 °C": {"r²SCAN": -30.9, "r²SCAN+rVV10": -29.6, "PBEsol": -28.4, "RPBE": -33.9}, "800 °C": {"r²SCAN": -21.2, "r²SCAN+rVV10": -20.4, "PBEsol": -19.8, "RPBE": -23.1}}, "under HBr and H₂": {"100 °C": {"r²SCAN": -59.1, "r²SCAN+rVV10": -56.7, "PBEsol": -54.5, "RPBE": -63.7}, "400 °C": {"r²SCAN": -35.3, "r²SCAN+rVV10": -34.0, "PBEsol": -32.8, "RPBE": -37.9}, "800 °C": {"r²SCAN": -24.2, "r²SCAN+rVV10": -23.4, "PBEsol": -22.6, "RPBE": -25.8}}}, "r²SCAN's lowest form": {"form": "The guest lies 1.66 Å from the nearest site, which is one of Ta. Site with no atom of its own within 0.7 Å: Ta (1.7 Å from the guest). An atom of Ta (2.4 Å from the guest) lies off the sites, or shares one.", "guest's nearest atoms' distances, Å": {"Ta": [2.35, 2.38, 2.55, 2.59, 2.59, 2.7, 2.7]}, "guest's Bader charge, e": -1.13, "guest's Bader volume, Å³": 17.4, "quanta of the guest's vibrations, meV": [20, 23, 42], "relaxation volume, Å³": 21.2, "strain energy of the fixed cell, eV": 0.13, "atoms around the guest (x y z from it, Å)": "Ta 1.59 -1.59 0.68; Ta -1.46 1.46 -1.17; Ta -1.23 1.23 1.85; Ta -1.53 -2.01 0.60; Ta 2.01 1.53 0.60; Ta -0.41 -1.59 -2.15; Ta 1.59 0.41 -2.15; Ta -0.38 -1.57 3.24"}, "other low forms": [{"static energy over that form, eV": {"r²SCAN": 0.06, "r²SCAN+rVV10": 0.07, "PBEsol": 0.12, "RPBE": 0.06}, "in r²SCAN": {"form": "The guest lies 1.55 Å from the nearest site, which is one of Ta. Site with no atom of its own within 0.7 Å: Ta (1.5 Å from the guest). An atom of Ta (2.4 Å from the guest) lies off the sites, or shares one.", "guest's nearest atoms' distances, Å": {"Ta": [2.37, 2.39, 2.46, 2.53, 2.54, 3.07]}, "guest's Bader charge, e": -1.04, "guest's Bader volume, Å³": 17.6, "quanta of the guest's vibrations, meV": [22, 25, 38], "relaxation volume, Å³": 22.0, "strain energy of the fixed cell, eV": 0.14, "atoms around the guest (x y z from it, Å)": "Ta 1.59 1.36 -1.11; Ta -2.28 0.06 0.70; Ta 0.28 -2.35 0.68; Ta 1.30 1.03 1.91; Ta -0.83 -1.04 -2.17; Ta -1.49 1.68 -2.09; Ta -1.17 2.80 0.59; Ta 1.90 -1.69 -2.10; Ta 3.03 -1.36 0.58"}}, {"static energy over that form, eV": {"r²SCAN": 0.19, "r²SCAN+rVV10": 0.21, "PBEsol": 0.2, "RPBE": 0.12}, "in r²SCAN": {"form": "The guest lies 1.83 Å from the nearest site, which is one of Ta.", "guest's nearest atoms' distances, Å": {"Ta": [2.39, 2.39, 2.53, 2.53, 2.78, 2.78]}, "guest's Bader charge, e": -0.99, "guest's Bader volume, Å³": 18.0, "quanta of the guest's vibrations, meV": [17, 31, 35], "relaxation volume, Å³": 22.6, "strain energy of the fixed cell, eV": 0.15, "atoms around the guest (x y z from it, Å)": "Ta -2.30 -0.65 0.00; Ta 0.65 2.30 0.00; Ta 1.46 -1.46 -1.45; Ta 1.46 -1.46 1.45; Ta -0.71 0.71 -2.59; Ta -0.71 0.71 2.59; Ta -1.09 -3.16 0.00; Ta 3.16 1.09 0.00"}}]}, "at a vacancy": {"site": "Ta has 5 kinds of site, and its lowest vacancy found is on the Wyckoff site 8i with or without the guest.", "lone vacancy's formation energy, eV": {"r²SCAN": 3.2, "r²SCAN+rVV10": 3.3, "PBEsol": 3.07, "RPBE": 2.98}, "solution energy, with the making of the vacancy, eV": {"from Br₂ gas": {"static": {"r²SCAN": 1.8, "r²SCAN+rVV10": 1.6, "PBEsol": 1.38, "RPBE": 2.2}, "with zero-point energies": {"r²SCAN": 1.82, "r²SCAN+rVV10": 1.61, "PBEsol": 1.4, "RPBE": 2.21}}, "from HBr, leaving H₂": {"static": {"r²SCAN": 2.35, "r²SCAN+rVV10": 2.13, "PBEsol": 1.91, "RPBE": 2.68}, "with zero-point energies": {"r²SCAN": 2.34, "r²SCAN+rVV10": 2.13, "PBEsol": 1.91, "RPBE": 2.68}}}, "binding energy, eV": {"static": {"r²SCAN": 4.76, "r²SCAN+rVV10": 4.89, "PBEsol": 4.72, "RPBE": 4.54}, "with zero-point energies": {"r²SCAN": 4.78, "r²SCAN+rVV10": 4.91, "PBEsol": 4.74, "RPBE": 4.56}}, "agreement": "r²SCAN, r²SCAN+rVV10, PBEsol and RPBE put the static binding energy from 4.54 to 4.89 eV, a spread of 7% of r²SCAN's value.", "log₁₀ of the vacancies per host atom that would trap half of the guests": {"100 °C": {"r²SCAN": -65.6, "r²SCAN+rVV10": -67.3, "PBEsol": -65.1, "RPBE": -62.6}, "400 °C": {"r²SCAN": -36.8, "r²SCAN+rVV10": -37.8, "PBEsol": -36.6, "RPBE": -35.2}, "800 °C": {"r²SCAN": -23.5, "r²SCAN+rVV10": -24.1, "PBEsol": -23.4, "RPBE": -22.4}}, "log₁₀ of the solubility in this form, with vacancies in equilibrium": {"under Br₂": {"100 °C": {"r²SCAN": -29.3, "r²SCAN+rVV10": -26.6, "PBEsol": -23.6, "RPBE": -34.7}, "400 °C": {"r²SCAN": -18.2, "r²SCAN+rVV10": -16.7, "PBEsol": -15.1, "RPBE": -21.2}, "800 °C": {"r²SCAN": -13.1, "r²SCAN+rVV10": -12.1, "PBEsol": -11.1, "RPBE": -14.9}}, "under HBr and H₂": {"100 °C": {"r²SCAN": -37.0, "r²SCAN+rVV10": -34.1, "PBEsol": -31.1, "RPBE": -41.5}, "400 °C": {"r²SCAN": -22.7, "r²SCAN+rVV10": -21.1, "PBEsol": -19.5, "RPBE": -25.2}, "800 °C": {"r²SCAN": -16.0, "r²SCAN+rVV10": -15.0, "PBEsol": -14.0, "RPBE": -17.6}}}, "in r²SCAN": {"form": "The guest is on a site of Ta, 0.42 Å from its centre.", "guest's nearest atoms' distances, Å": {"Ta": [2.63, 2.79, 2.83, 2.84, 2.87, 2.88, 2.91, 2.93, 3.23, 3.25, 3.28]}, "guest's Bader charge, e": -0.94, "guest's Bader volume, Å³": 19.9, "quanta of the guest's vibrations, meV": [13, 14, 20], "relaxation volume, Å³": -0.3, "strain energy of the fixed cell, eV": 0.0, "atoms around the guest (x y z from it, Å)": "Ta 0.31 1.09 2.38; Ta 0.67 -2.67 -0.48; Ta -0.65 2.72 -0.41; Ta -1.97 -1.99 -0.46; Ta 1.99 2.03 -0.41; Ta -2.68 0.57 0.91; Ta 2.62 -0.88 0.91; Ta -0.41 -1.69 2.35; Ta 0.29 1.01 -3.06; Ta -2.68 0.57 -1.75; Ta 2.62 -0.89 -1.76"}}}, "run_times": ["a perfect crystal, relaxed in r²SCAN in VASP, 3 runs (1 to 30 atoms): 60 to 4,807 s each on 32 vCPUs (AMD EPYC).", "a perfect crystal, relaxed in PBEsol in VASP, 2 runs (1 to 30 atoms): 65 to 2,966 s each on 32 vCPUs (AMD EPYC, Intel Xeon).", "a perfect crystal, relaxed in RPBE in VASP, 2 runs (1 to 30 atoms): 53 to 4,966 s each on 32 vCPUs (AMD EPYC, Intel Xeon).", "a perfect crystal, relaxed in r²SCAN+rVV10 in VASP, 2 runs (1 to 30 atoms): 73 to 3,848 s each on 32 vCPUs (AMD EPYC).", "a reference gas, relaxed in r²SCAN in VASP, with its vibrations, 3 runs (2 atoms): 171 to 225 s each on 16 vCPUs (AMD EPYC).", "a reference gas, relaxed in PBEsol in VASP, with its vibrations, 3 runs (2 atoms): 78 to 195 s each on 16 vCPUs (AMD EPYC).", "a reference gas, relaxed in RPBE in VASP, with its vibrations, 3 runs (2 atoms): 80 to 177 s each on 16 vCPUs (AMD EPYC).", "a reference gas, relaxed in r²SCAN+rVV10 in VASP, with its vibrations, 3 runs (2 atoms): 389 to 766 s each on 16 vCPUs (AMD EPYC).", "single points in r²SCAN and r²SCAN+rVV10 in VASP, with Bader charges by critic2, and r²SCAN's levels on the fine mesh, 11 runs (119 to 121 atoms): 6,129 to 15,650 s each on 32 vCPUs (AMD EPYC, Intel Xeon).", "a PBEsol single point in VASP, on the coarse mesh, 11 runs (119 to 121 atoms): 1,196 to 3,837 s each on 16 vCPUs (AMD EPYC, Intel Xeon).", "a RPBE single point in VASP, on the coarse mesh, 11 runs (119 to 121 atoms): 1,374 to 2,947 s each on 16 vCPUs (AMD EPYC, Intel Xeon).", "a search for forms and paths with the learned potential PET-OMat-S 1.0, which only proposes structures (121 atoms): 2,485 s on 8 vCPUs (AMD EPYC).", "a search for forms and paths with the learned potential PET-MAD-S 1.6, which only proposes structures (121 atoms): 1,569 s on 8 vCPUs (AMD EPYC).", "the choice of the next runs, with any further paths from the learned potential PET-OMat-S 1.0, 10 runs: 2 to 35 s each on 4 vCPUs (AMD EPYC, Intel Xeon).", "a r²SCAN single point in VASP, to screen a proposed structure, 95 runs (119 to 121 atoms): 1,088 to 3,091 s each on 16 vCPUs (AMD EPYC, Intel Xeon).", "a r²SCAN relaxation in VASP, with the guest's force constants, 7 runs (120 to 121 atoms): 4,058 to 15,806 s each on 32 vCPUs (AMD EPYC, Intel Xeon).", "a r²SCAN search for a saddle in VASP, with the guest's force constants and a descent to its ends, 10 runs (121 atoms): 3,075 to 25,250 s each on 32 vCPUs (AMD EPYC, Intel Xeon).", "a r²SCAN search for a saddle in VASP, from an elastic band, with the guest's force constants and a descent to its ends, 2 runs (121 atoms): 23,634 to 30,608 s each on 32 vCPUs (AMD EPYC, Intel Xeon).", "the choice of the next runs, with any further paths from the learned potential PET-OMat-S 1.0, 9 runs: 1 to 85 s each on 16 vCPUs (AMD EPYC 9755, Intel Xeon 6975P-C).", "PBEsol single points in VASP, with and without spin, 3 runs (120 to 121 atoms): 3,811 to 5,957 s each on 16 vCPUs (AMD EPYC).", "a search for single sites' forms with the learned potential PET-MAD-S 1.6, which only proposes structures (119 atoms): 1,420 s on 4 vCPUs (AMD EPYC).", "a search for single sites' forms with the learned potential PET-OMat-S 1.0, which only proposes structures (119 atoms): 773 s on 4 vCPUs (AMD EPYC).", "a r²SCAN relaxation in VASP, 4 runs (119 atoms): 1,493 to 4,038 s each on 32 vCPUs (AMD EPYC, Intel Xeon).", "a search for the guest's forms at a vacancy with the learned potential PET-OMat-S 1.0, which only proposes structures (120 atoms): 457 s on 8 vCPUs (AMD EPYC).", "a search for the guest's forms at a vacancy with the learned potential PET-MAD-S 1.6, which only proposes structures (120 atoms): 949 s on 8 vCPUs (AMD EPYC)."]}